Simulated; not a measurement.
{"property": "how strain changes a point defect's energies", "host": "monoclinic HfO2", "formula": "HfO2", "defect": "Sc on a site of Hf paired with an interstitial Li", "symbol": "Sc_Hf–Li_i", "method": "Plane-wave PAW DFT, in a supercell of 144 sites with one k-point away from Γ, Gaussian smearing of 0.01 eV and no symmetry, at 0 K and without vibrations, dispersion or spin–orbit coupling. Each charge starts from its own lowest site, structure and spin, which a search of many sites, rebonded shapes and random moves had found in r²SCAN and HSE06, without strain and with an older build. HSE06 relaxed the atoms to 0.005 eV/Å without strain, and to 0.01 at each strain of the series. DD-r²SCAN, r²SCAN and HSEsol each moved the atoms again, without strain. Each method has its own lattice and elastic constants, and its cutoff's middle is 510 eV in HSE06, 570 eV in DD-r²SCAN, 570 eV in r²SCAN and 570 eV in HSEsol. DD-r²SCAN is a dielectric-dependent global hybrid on r²SCAN, whose 22.0% of exact exchange is the inverse of r²SCAN's optical permittivity. Each relaxed cell was searched for lower electronic states, with an open shell's net spin held. A strained one starts from the unstrained structure and magnetic order, so another form may come lower under strain. Dipoles come from the stress less the perfect supercell's, averaged over the defect's own symmetry. Charged formation energies have Kumagai and Oba's correction, with r²SCAN's static permittivity and its slope in the strain. Their dipoles take the band edge's own slope, in place of the program's estimated offset.", "known_error": "Against measurements, and as a share of their mean size, HSE06 missed the volumes of 12 dopants in Si, Ge, GaAs and diamond by 20% on average, the pressure shifts of 16 levels in Si, Ge, GaAs and InP by 19%, and the traceless dipoles of 6 defects in Si and diamond by 26%, with every clear sign right. Most of those levels' shifts are largely the band's own. No other host was checked, and so no oxide or nitride.", "definitions": "Strain and stress are positive in tension. The conventional cell's a lies along x and its b in the plane of x and y, and tensors are listed as xx, yy, zz, yz, xz and xy. The elastic dipole is minus the formation energy's slope in the strain, with the atoms' chemical potentials fixed. The relaxation volume is that energy's slope in the pressure, where 1 Å³ is 6.24 meV/GPa. It's the crystal's change of volume at a fixed number of sites. An atom's listed neighbours are only its nearest, and may leave out bonds that are over about a tenth longer. A charged defect's values depend on where its electrons go, and have the Fermi level tied to the valence band's top unless they name the conduction band. Where a strain splits either edge, dipoles and slopes take its mean, while the series takes the highest valence state and the lowest conduction one. Under biaxial strain the crystal is a film on the named plane with a free face, and under uniaxial stress a bar along the named direction with free sides, both by linear elasticity. The values hold only for the printed form and its copies under the host's symmetry. Any form on an unlike site or along an unlike bond wasn't strained, though it can lie close in energy and have slopes of the other sign.", "notes": ["By the search it can also take the charge -1, at which it wasn't strained.", "All the methods share a supercell and k-point that needn't have the host's symmetry. Where an unpaired electron has nearly equal orbitals to choose from, that can pick one or turn the dipole.", "r²SCAN has no value for the charge +1, since a carrier spread over the supercell."], "host_crystal": {"space_group": "P2_1/c", "a_b_c_Å": {"HSE06": [5.127, 5.174, 5.302], "DD-r²SCAN": [5.102, 5.164, 5.274], "r²SCAN": [5.113, 5.182, 5.295], "HSEsol": [5.083, 5.153, 5.247]}, "β_in_HSE06_degrees": 99.6, "volume_per_atom_Å3": {"HSE06": 11.56, "DD-r²SCAN": 11.42, "r²SCAN": 11.53, "HSEsol": 11.3}, "bulk_modulus_GPa": {"HSE06": 209, "DD-r²SCAN": 202, "r²SCAN": 195, "HSEsol": 197}, "elastic_constants_in_HSE06_GPa": {"C11": 358, "C12": 180, "C13": 107, "C15": 45, "C22": 421, "C23": 174, "C25": -9, "C33": 305, "C35": 2, "C44": 97, "C46": -11, "C55": 101, "C66": 141}, "band_gap_eV": {"HSE06": 5.72, "DD-r²SCAN": 6.59, "r²SCAN": 4.59, "HSEsol": 5.64}, "gap_under_pressure_meV_per_GPa": {"HSE06": 0.4, "DD-r²SCAN": 7.8, "r²SCAN": 5.4, "HSEsol": 11.3}, "dipole_to_add_per_unit_charge_for_the_conduction_band_in_HSE06_eV": [0.9, 1.7, -2.1, 0.0, -2.7, 0.0]}, "states": [{"charge": 1, "net_spin_μB": 1, "structure_in_HSE06": {"point_group_within_0.04_Å": "1", "in_words": "One Sc has 7 O at 2.03 to 2.27 Å and 1 Li at 2.44 Å, and lies 0.28 Å from a site of Hf, which in the perfect crystal has 7 neighbours at a mean 2.15 Å. One Li lies between the sites, with 5 O at 1.83 to 2.15 Å, 1 Sc at 2.44 Å and 1 Hf at 2.67 Å. The largest moments, in μB, are 0.74 on O.", "nearest_atoms_Å": ["Li -0.68 -0.29 0.99", "Sc 0.67 0.27 -0.97", "O -1.71 -1.71 1.51", "O -1.16 0.76 2.48", "O 1.06 -1.24 0.63", "O 2.13 1.36 -1.86", "O -0.76 1.49 -0.04", "O -0.28 0.86 -2.74", "O -1.19 -0.88 -1.02", "O 1.58 -1.36 -2.03", "O 1.64 1.26 0.82", "Hf -3.00 -0.26 2.31"]}, "Bader_charges_and_volumes_in_HSE06": "Sc +2.14 e and 8.0 Å³; Li +0.87 e and 2.6 Å³; the perfect host's Hf +2.77 e and 9.8 Å³; the perfect host's O -1.39 e and 12.5 Å³", "elastic_dipole_eV": {"HSE06": [1.2, 2.8, 2.6, -1.9, -2.7, 4.9], "DD-r²SCAN": [0.7, 3.2, 2.1, -2.0, -2.8, 5.4], "HSEsol": [0.2, 1.9, 0.8, -2.0, -2.7, 4.6]}, "relaxation_volume_Å3": {"HSE06": 2.0, "DD-r²SCAN": 1.8, "HSEsol": 1.1}, "relaxation_volume_with_the_Fermi_level_at_the_conduction_band_Å3": {"HSE06": 2.0, "DD-r²SCAN": 3.1, "HSEsol": 2.9}, "slopes_of_the_formation_energy": {"meV_per_%_of_biaxial_strain": {"(0 0 1)": {"HSE06": -26, "DD-r²SCAN": -28, "HSEsol": -21}}, "meV_per_%_of_strain_under_uniaxial_stress": {"[1 0 0]": {"HSE06": -11, "DD-r²SCAN": -7, "HSEsol": -8}}}}, {"charge": 0, "net_spin_μB": 0, "structure_in_HSE06": {"point_group_within_0.1_Å": "1", "in_words": "One Sc has 7 O at 2.06 to 2.38 Å and 1 Li at 2.36 Å, and lies 0.23 Å from a site of Hf, which in the perfect crystal has 7 neighbours at a mean 2.15 Å. One Li lies between the sites, with 5 O at 1.83 to 2.10 Å, 1 Sc at 2.36 Å and 1 Hf at 2.63 Å.", "nearest_atoms_Å": ["Li -0.69 -0.25 0.94", "Sc 0.68 0.23 -0.92", "O -1.60 -1.70 1.60", "O -1.05 0.77 2.54", "O -1.16 -0.87 -0.97", "O -0.18 0.88 -2.67", "O 1.15 -1.23 0.70", "O 2.21 1.35 -1.78", "O -0.62 1.61 0.04", "O 1.70 -1.36 -1.97", "O 1.76 1.28 0.92", "Hf -2.89 -0.25 2.38"]}, "Bader_charges_and_volumes_in_HSE06": "Sc +2.14 e and 8.0 Å³; Li +0.87 e and 2.6 Å³", "elastic_dipole_eV": {"HSE06": [2.4, 1.2, 1.3, -1.0, -3.7, 3.2], "DD-r²SCAN": [2.6, 1.2, 1.7, -1.0, -4.0, 3.3], "r²SCAN": [2.7, 1.3, 1.8, -1.0, -3.8, 3.1], "HSEsol": [2.4, 0.9, 1.9, -1.0, -4.0, 3.1]}, "relaxation_volume_Å3": {"HSE06": 1.9, "DD-r²SCAN": 2.4, "r²SCAN": 2.5, "HSEsol": 2.6}, "slopes_of_the_formation_energy": {"meV_per_%_of_biaxial_strain": {"(0 0 1)": {"HSE06": -37, "DD-r²SCAN": -33, "r²SCAN": -35, "HSEsol": -26}}, "meV_per_%_of_strain_under_uniaxial_stress": {"[1 0 0]": {"HSE06": -36, "DD-r²SCAN": -41, "r²SCAN": -39, "HSEsol": -40}}}}], "levels": [{"transition": "(+1/0)", "above_the_valence_band_eV": {"HSE06": 0.33, "DD-r²SCAN": 0.81, "HSEsol": 0.28}, "growth_of_its_distance_from_the_valence_band_meV_per_GPa": {"HSE06": -1, "DD-r²SCAN": 4, "HSEsol": 9}, "growth_of_its_distance_from_the_conduction_band_meV_per_GPa": {"HSE06": 1, "DD-r²SCAN": 4, "HSEsol": 2}}], "agreement_of_the_methods": "Each of the defect's volumes and slopes has 3 to 4 methods. Of the 8 that aren't close to zero, they differ on the sign of 1 (the shift of (+1/0) from the valence band), and their range is a median 31% of the largest size. They differ on the order of the charges' volumes.", "series_in_HSE06": {"hydrostatic_pressure": {"volume_change_%": [-1.5, 0.0, 1.5], "pressure_GPa": [3.05, 0.0, -3.16], "band_gap_eV": [5.732, 5.718, 5.723], "charge_+1": {"change_in_formation_energy_meV": [28, 0, -48], "the_same_at_the_conduction_band_meV": [42, 0, -43], "mean_distance_from_Sc_to_its_7_nearest_O_Å": [2.138, 2.15, 2.162], "mean_distance_from_Li_to_its_3_nearest_O_Å": [1.9, 1.91, 1.92]}, "charge_0": {"change_in_formation_energy_meV": [38, 0, -36], "mean_distance_from_Sc_to_its_6_nearest_O_Å": [2.122, 2.131, 2.14], "mean_distance_from_Li_to_its_2_nearest_O_Å": [1.874, 1.882, 1.889]}, "(+1/0)_above_the_valence_band_eV": [0.342, 0.332, 0.343]}, "biaxial_strain_on_(0 0 1)": {"strain_%": [-2.0, -1.0, 0.0, 1.0, 2.0], "stress_GPa": [-8.91, -4.41, 0.0, 4.24, 8.28], "volume_change_per_unit_strain": 1.08, "band_gap_eV": [5.882, 5.782, 5.718, 5.67, 5.63], "rise_of_the_valence_top_beyond_its_mean_slope_meV": [-37, -8, 0, -7, -28], "charge_+1": {"change_in_formation_energy_meV": [35, 21, 0, -31, -75], "the_same_at_the_conduction_band_meV": [198, 85, 0, -80, -163], "mean_distance_from_Sc_to_its_7_nearest_O_Å": [2.135, 2.142, 2.15, 2.158, 2.167], "mean_distance_from_Li_to_its_3_nearest_O_Å": [1.894, 1.903, 1.91, 1.915, 1.917]}, "charge_0": {"change_in_formation_energy_meV": [81, 37, 0, -37, -78], "mean_distance_from_Sc_to_its_6_nearest_O_Å": [2.105, 2.118, 2.131, 2.144, 2.158], "mean_distance_from_Li_to_its_2_nearest_O_Å": [1.875, 1.882, 1.882, 1.881, 1.874]}, "(+1/0)_above_the_valence_band_eV": [0.377, 0.348, 0.332, 0.326, 0.328]}, "uniaxial_stress_along_[1 0 0]": {"strain_%": [-1.0, 0.0, 1.0], "stress_GPa": [-2.48, 0.0, 2.59], "volume_change_per_unit_strain": 0.49, "band_gap_eV": [5.737, 5.718, 5.7], "charge_+1": {"change_in_formation_energy_meV": [9, 0, -13], "the_same_at_the_conduction_band_meV": [28, 0, -31], "mean_distance_from_Sc_to_its_7_nearest_O_Å": [2.147, 2.15, 2.153], "mean_distance_from_Li_to_its_3_nearest_O_Å": [1.902, 1.91, 1.92]}, "charge_0": {"change_in_formation_energy_meV": [36, 0, -36], "mean_distance_from_Sc_to_its_6_nearest_O_Å": [2.128, 2.131, 2.135], "mean_distance_from_Li_to_its_2_nearest_O_Å": [1.88, 1.882, 1.885]}, "(+1/0)_above_the_valence_band_eV": [0.358, 0.332, 0.308]}}, "run_times": ["HSE06 relaxation and search for lower states of the perfect supercell, in the DFT code (144 atoms): 42 s on one H200.", "HSE06 relaxation and search for lower states, in the DFT code, 2 runs (145 atoms): 48 to 49 s each on one H100.", "HSE06 relaxations and searches for lower states under strain of the perfect supercell, in the DFT code, 2 runs (144 atoms): 76 to 92 s each on one H200.", "HSE06 relaxations and searches for lower states under strain of the perfect supercell, in the DFT code (144 atoms): 138 s on one H100.", "HSE06 relaxations and searches for lower states under strain, in the DFT code, 2 runs (145 atoms): 308 to 335 s each on one H100.", "DD-r²SCAN relaxation and search for lower states of the perfect supercell, in the DFT code (144 atoms): 56 s on one H200.", "DD-r²SCAN relaxation and search for lower states, in the DFT code, 2 runs (145 atoms): 61 to 80 s each on one H100.", "r²SCAN relaxation and search for lower states of the perfect supercell, in the DFT code (144 atoms): 178 s on 16 vCPUs (AMD EPYC).", "r²SCAN relaxation and search for lower states, in the DFT code, 2 runs (145 atoms): 240 to 653 s each on 16 vCPUs (AMD EPYC 9755, Intel Xeon 6975P-C).", "HSEsol relaxation and search for lower states of the perfect supercell, in the DFT code (144 atoms): 58 s on one H100.", "HSEsol relaxation and search for lower states, in the DFT code, 2 runs (145 atoms): 62 to 70 s each on one H100."]}